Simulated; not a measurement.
{"series": "Wet etching by H₃PO₄ with H₃O⁺, with 3 further water molecules: Si–OSi(OH)₃, with OH or CH₃ on the centre", "what_changes": "the number of CH₃ groups on the centre", "about": "These values are gathered from the members' own records, and the series may have further members that aren't given here. A pair of members is compared in the methods that have both. The methods disagree on it if two put it in opposite orders, each by more than any stated margin, and it's otherwise too close to tell if one is within that margin. Signs are counted likewise. A percentage is null where the mean size is within the margin. Agreement between methods doesn't show that they're right.", "quantities": [{"quantity": "the free-energy barrier at 25 °C, in kJ/mol, as the largest rise from the separate reactants, their complex or an intermediate", "methods_and_checks": ["Each cluster is a free molecule, whose name gives the bond that breaks after a dash, or as atoms 1 and 2 of its SMILES, and one step's rate isn't a film's etch rate. The functionals' values are def2-TZVPD single points by PySCF 2.15.1, in SMD water unless another continuum is named, on B3LYP-D4's structures, which a learned potential proposed, and with B3LYP-D4's vibrations. Any CCSD(T) is Psi4 1.11's DLPNO, with MP2's correction to the basis limit and ωB97M-V's solvation. The separate reactants are the cluster alone, and the etchant with its waters, each at 1 mol/L but for water, which is pure. Every method's barrier is along the path whose top is the lowest found by ωB97M-V, though it may start from a minimum beside that path, and every method's highest free energy is on that same path, which needn't be the lowest by the other methods. These calculations missed their check against measurements. ωB97M-V's barriers are 13 kJ/mol (17%) off on average for molecules in water, and order 49 of 53 clearly different pairs rightly, but its differences are about as far off as the measured ones are large. Against films' etch rates it's 27 kJ/mol (30%) off for Si, Ge and their compounds, and 44 (54%) too low for metals' oxides. It orders only 24 of 35 clear pairs of films rightly, and wrongly makes nitride faster than silica in dilute HF, and Ge slower than Si in H₂O₂.", "The etchant's parts start together, and the cost of bringing them together from a dilute bath is left out."], "members": [{"member": "Si(OH)₃–OSi(OH)₃", "note": "Associative. Its zero leaves out the coming together of H₃PO₄ and H₃O⁺ from a dilute bath, whose free energy is +10 kJ/mol by ωB97M-V at 1 mol/L, from three waters round each.", "ωB97M-V": 79.0, "PBE0-D3(BJ)": 68.0, "r²SCAN-D4": 64.3, "LC-ωPBE-D3(BJ)": 77.0, "ωB97M-V in C-PCM": 88.0}, {"member": "Si(CH₃)(OH)₂–OSi(OH)₃", "note": "Associative. Its zero leaves out the coming together of H₃PO₄ and H₃O⁺ from a dilute bath, whose free energy is +10 kJ/mol by ωB97M-V at 1 mol/L, from three waters round each.", "ωB97M-V": 84.3, "PBE0-D3(BJ)": 85.6, "r²SCAN-D4": 84.2, "LC-ωPBE-D3(BJ)": 87.4, "ωB97M-V in C-PCM": 90.2}, {"member": "Si(CH₃)₂(OH)–OSi(OH)₃", "note": "Associative. Its zero leaves out the coming together of H₃PO₄ and H₃O⁺ from a dilute bath, whose free energy is +10 kJ/mol by ωB97M-V at 1 mol/L, from three waters round each.", "ωB97M-V": 103.3, "PBE0-D3(BJ)": 99.8, "r²SCAN-D4": 98.3, "LC-ωPBE-D3(BJ)": 102.7, "ωB97M-V in C-PCM": 113.3}, {"member": "Si(CH₃)₃–OSi(OH)₃", "note": "Direct. Its zero leaves out the coming together of H₃PO₄ and H₃O⁺ from a dilute bath, whose free energy is +10 kJ/mol by ωB97M-V at 1 mol/L, from three waters round each.", "ωB97M-V": 106.2, "PBE0-D3(BJ)": 112.4, "r²SCAN-D4": 112.7, "LC-ωPBE-D3(BJ)": 113.9, "ωB97M-V in C-PCM": 119.4}], "agreement": {"margin": 4.0, "all methods": {"on_each_member's_sign": {"agree": 4, "disagree": 0}, "on_each_pair's_order": {"agree": 4, "disagree": 0, "too_close_to_tell": 2}}, "PBE0-D3(BJ) against ωB97M-V": {"on_each_member's_sign": {"agree": 4, "disagree": 0}, "on_each_pair's_order": {"agree": 5, "disagree": 0, "too_close_to_tell": 1}, "mean_difference": -1.75, "mean_absolute_difference_as_percent_of_the_mean_size": 5.9, "mean_absolute_difference_in_changes_between_members_as_percent_of_their_mean_size": 56.1}, "r²SCAN-D4 against ωB97M-V": {"on_each_member's_sign": {"agree": 4, "disagree": 0}, "on_each_pair's_order": {"agree": 5, "disagree": 0, "too_close_to_tell": 1}, "mean_difference": -3.32, "mean_absolute_difference_as_percent_of_the_mean_size": 7.1, "mean_absolute_difference_in_changes_between_members_as_percent_of_their_mean_size": 68.1}, "LC-ωPBE-D3(BJ) against ωB97M-V": {"on_each_member's_sign": {"agree": 4, "disagree": 0}, "on_each_pair's_order": {"agree": 5, "disagree": 0, "too_close_to_tell": 1}, "mean_difference": 2.05, "mean_absolute_difference_as_percent_of_the_mean_size": 3.6, "mean_absolute_difference_in_changes_between_members_as_percent_of_their_mean_size": 32.6}, "ωB97M-V in C-PCM against ωB97M-V": {"on_each_member's_sign": {"agree": 4, "disagree": 0}, "on_each_pair's_order": {"agree": 4, "disagree": 0, "too_close_to_tell": 2}, "mean_difference": 9.53, "mean_absolute_difference_as_percent_of_the_mean_size": 10.2, "mean_absolute_difference_in_changes_between_members_as_percent_of_their_mean_size": 22.8}}}, {"quantity": "the path's highest free energy above the separate reactants at 25 °C, in kJ/mol", "methods_and_checks": ["Each cluster is a free molecule, whose name gives the bond that breaks after a dash, or as atoms 1 and 2 of its SMILES, and one step's rate isn't a film's etch rate. The functionals' values are def2-TZVPD single points by PySCF 2.15.1, in SMD water unless another continuum is named, on B3LYP-D4's structures, which a learned potential proposed, and with B3LYP-D4's vibrations. Any CCSD(T) is Psi4 1.11's DLPNO, with MP2's correction to the basis limit and ωB97M-V's solvation. The separate reactants are the cluster alone, and the etchant with its waters, each at 1 mol/L but for water, which is pure. Every method's barrier is along the path whose top is the lowest found by ωB97M-V, though it may start from a minimum beside that path, and every method's highest free energy is on that same path, which needn't be the lowest by the other methods. These calculations missed their check against measurements. ωB97M-V's barriers are 13 kJ/mol (17%) off on average for molecules in water, and order 49 of 53 clearly different pairs rightly, but its differences are about as far off as the measured ones are large. Against films' etch rates it's 27 kJ/mol (30%) off for Si, Ge and their compounds, and 44 (54%) too low for metals' oxides. It orders only 24 of 35 clear pairs of films rightly, and wrongly makes nitride faster than silica in dilute HF, and Ge slower than Si in H₂O₂.", "The etchant's parts start together, and the cost of bringing them together from a dilute bath is left out."], "members": [{"member": "Si(OH)₃–OSi(OH)₃", "ωB97M-V": 79.0, "PBE0-D3(BJ)": 68.0, "r²SCAN-D4": 64.3, "LC-ωPBE-D3(BJ)": 77.0, "ωB97M-V in C-PCM": 88.0}, {"member": "Si(CH₃)(OH)₂–OSi(OH)₃", "ωB97M-V": 84.3, "PBE0-D3(BJ)": 85.6, "r²SCAN-D4": 84.2, "LC-ωPBE-D3(BJ)": 87.4, "ωB97M-V in C-PCM": 90.2}, {"member": "Si(CH₃)₂(OH)–OSi(OH)₃", "ωB97M-V": 103.3, "PBE0-D3(BJ)": 99.8, "r²SCAN-D4": 98.3, "LC-ωPBE-D3(BJ)": 102.7, "ωB97M-V in C-PCM": 113.3}, {"member": "Si(CH₃)₃–OSi(OH)₃", "ωB97M-V": 106.2, "PBE0-D3(BJ)": 112.4, "r²SCAN-D4": 112.7, "LC-ωPBE-D3(BJ)": 113.9, "ωB97M-V in C-PCM": 119.4}], "agreement": {"margin": 4.0, "all methods": {"on_each_member's_sign": {"agree": 4, "disagree": 0}, "on_each_pair's_order": {"agree": 4, "disagree": 0, "too_close_to_tell": 2}}, "PBE0-D3(BJ) against ωB97M-V": {"on_each_member's_sign": {"agree": 4, "disagree": 0}, "on_each_pair's_order": {"agree": 5, "disagree": 0, "too_close_to_tell": 1}, "mean_difference": -1.75, "mean_absolute_difference_as_percent_of_the_mean_size": 5.9, "mean_absolute_difference_in_changes_between_members_as_percent_of_their_mean_size": 56.1}, "r²SCAN-D4 against ωB97M-V": {"on_each_member's_sign": {"agree": 4, "disagree": 0}, "on_each_pair's_order": {"agree": 5, "disagree": 0, "too_close_to_tell": 1}, "mean_difference": -3.32, "mean_absolute_difference_as_percent_of_the_mean_size": 7.1, "mean_absolute_difference_in_changes_between_members_as_percent_of_their_mean_size": 68.1}, "LC-ωPBE-D3(BJ) against ωB97M-V": {"on_each_member's_sign": {"agree": 4, "disagree": 0}, "on_each_pair's_order": {"agree": 5, "disagree": 0, "too_close_to_tell": 1}, "mean_difference": 2.05, "mean_absolute_difference_as_percent_of_the_mean_size": 3.6, "mean_absolute_difference_in_changes_between_members_as_percent_of_their_mean_size": 32.6}, "ωB97M-V in C-PCM against ωB97M-V": {"on_each_member's_sign": {"agree": 4, "disagree": 0}, "on_each_pair's_order": {"agree": 4, "disagree": 0, "too_close_to_tell": 2}, "mean_difference": 9.53, "mean_absolute_difference_as_percent_of_the_mean_size": 10.2, "mean_absolute_difference_in_changes_between_members_as_percent_of_their_mean_size": 22.8}}}]}